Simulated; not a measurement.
{"series": "Wet etching by F⁻ with NH₄⁺, with 3 further water molecules: Si(OH)–NHSiH₃, with OH or NHSiH₃ on the centre", "what_changes": "the number of NHSiH₃ groups on the centre", "about": "These values are gathered from the members' own records, and the series may have further members that aren't given here. A pair of members is compared in the methods that have both. The methods disagree on it if two put it in opposite orders, each by more than any stated margin, and it's otherwise too close to tell if one is within that margin. Signs are counted likewise. A percentage is null where the mean size is within the margin. Agreement between methods doesn't show that they're right.", "quantities": [{"quantity": "the free-energy barrier at 25 °C, in kJ/mol, as the largest rise from the separate reactants, their complex or an intermediate", "methods_and_checks": ["Each cluster is a free molecule, whose name gives the bond that breaks after a dash, or as atoms 1 and 2 of its SMILES, and one step's rate isn't a film's etch rate. The functionals' values are def2-TZVPD single points by PySCF 2.15.1, in SMD water unless another continuum is named, on B3LYP-D4's structures, which a learned potential proposed, and with B3LYP-D4's vibrations. Any CCSD(T) is Psi4 1.11's DLPNO, with MP2's correction to the basis limit and ωB97M-V's solvation. The separate reactants are the cluster alone, and the etchant with its waters, each at 1 mol/L but for water, which is pure. Every method's barrier is along the path whose top is the lowest found by ωB97M-V, though it may start from a minimum beside that path, and every method's highest free energy is on that same path, which needn't be the lowest by the other methods. These calculations missed their check against measurements. ωB97M-V's barriers are 13 kJ/mol (17%) off on average for molecules in water, and order 49 of 53 clearly different pairs rightly, but its differences are about as far off as the measured ones are large. Against films' etch rates it's 27 kJ/mol (30%) off for Si, Ge and their compounds, and 44 (54%) too low for metals' oxides. It orders only 24 of 35 clear pairs of films rightly, and wrongly makes nitride faster than silica in dilute HF, and Ge slower than Si in H₂O₂.", "The etchant's parts start together, and the cost of bringing them together from a dilute bath is left out."], "members": [{"member": "Si(OH)₃–NHSiH₃", "note": "Associative. Its zero leaves out the coming together of F⁻ and NH₄⁺ from a dilute bath, whose free energy is −6 kJ/mol by ωB97M-V at 1 mol/L, from three waters round each.", "ωB97M-V": 50.4, "PBE0-D3(BJ)": 52.4, "r²SCAN-D4": 45.0, "LC-ωPBE-D3(BJ)": 56.6, "ωB97M-V in C-PCM": 45.1}, {"member": "Si(NHSiH₃)(OH)₂–NHSiH₃", "note": "Associative. Its zero leaves out the coming together of F⁻ and NH₄⁺ from a dilute bath, whose free energy is −6 kJ/mol by ωB97M-V at 1 mol/L, from three waters round each.", "ωB97M-V": 53.5, "PBE0-D3(BJ)": 57.1, "r²SCAN-D4": 50.8, "LC-ωPBE-D3(BJ)": 60.2, "ωB97M-V in C-PCM": 53.2}, {"member": "Si(NHSiH₃)₂(OH)–NHSiH₃", "note": "Associative. Its zero leaves out the coming together of F⁻ and NH₄⁺ from a dilute bath, whose free energy is −6 kJ/mol by ωB97M-V at 1 mol/L, from three waters round each.", "ωB97M-V": 56.4, "PBE0-D3(BJ)": 58.4, "r²SCAN-D4": 53.0, "LC-ωPBE-D3(BJ)": 63.3, "ωB97M-V in C-PCM": 55.1}], "agreement": {"margin": 4.0, "all methods": {"on_each_member's_sign": {"agree": 3, "disagree": 0}, "on_each_pair's_order": {"agree": 1, "disagree": 0, "too_close_to_tell": 2}}, "PBE0-D3(BJ) against ωB97M-V": {"on_each_member's_sign": {"agree": 3, "disagree": 0}, "on_each_pair's_order": {"agree": 1, "disagree": 0, "too_close_to_tell": 2}, "mean_difference": 2.53, "mean_absolute_difference_as_percent_of_the_mean_size": 4.7, "mean_absolute_difference_in_changes_between_members_as_percent_of_their_mean_size": null}, "r²SCAN-D4 against ωB97M-V": {"on_each_member's_sign": {"agree": 3, "disagree": 0}, "on_each_pair's_order": {"agree": 1, "disagree": 0, "too_close_to_tell": 2}, "mean_difference": -3.83, "mean_absolute_difference_as_percent_of_the_mean_size": 7.2, "mean_absolute_difference_in_changes_between_members_as_percent_of_their_mean_size": null}, "LC-ωPBE-D3(BJ) against ωB97M-V": {"on_each_member's_sign": {"agree": 3, "disagree": 0}, "on_each_pair's_order": {"agree": 1, "disagree": 0, "too_close_to_tell": 2}, "mean_difference": 6.6, "mean_absolute_difference_as_percent_of_the_mean_size": 12.4, "mean_absolute_difference_in_changes_between_members_as_percent_of_their_mean_size": null}, "ωB97M-V in C-PCM against ωB97M-V": {"on_each_member's_sign": {"agree": 3, "disagree": 0}, "on_each_pair's_order": {"agree": 1, "disagree": 0, "too_close_to_tell": 2}, "mean_difference": -2.3, "mean_absolute_difference_as_percent_of_the_mean_size": 4.3, "mean_absolute_difference_in_changes_between_members_as_percent_of_their_mean_size": null}}}, {"quantity": "the path's highest free energy above the separate reactants at 25 °C, in kJ/mol", "methods_and_checks": ["Each cluster is a free molecule, whose name gives the bond that breaks after a dash, or as atoms 1 and 2 of its SMILES, and one step's rate isn't a film's etch rate. The functionals' values are def2-TZVPD single points by PySCF 2.15.1, in SMD water unless another continuum is named, on B3LYP-D4's structures, which a learned potential proposed, and with B3LYP-D4's vibrations. Any CCSD(T) is Psi4 1.11's DLPNO, with MP2's correction to the basis limit and ωB97M-V's solvation. The separate reactants are the cluster alone, and the etchant with its waters, each at 1 mol/L but for water, which is pure. Every method's barrier is along the path whose top is the lowest found by ωB97M-V, though it may start from a minimum beside that path, and every method's highest free energy is on that same path, which needn't be the lowest by the other methods. These calculations missed their check against measurements. ωB97M-V's barriers are 13 kJ/mol (17%) off on average for molecules in water, and order 49 of 53 clearly different pairs rightly, but its differences are about as far off as the measured ones are large. Against films' etch rates it's 27 kJ/mol (30%) off for Si, Ge and their compounds, and 44 (54%) too low for metals' oxides. It orders only 24 of 35 clear pairs of films rightly, and wrongly makes nitride faster than silica in dilute HF, and Ge slower than Si in H₂O₂.", "The etchant's parts start together, and the cost of bringing them together from a dilute bath is left out."], "members": [{"member": "Si(OH)₃–NHSiH₃", "ωB97M-V": 50.4, "PBE0-D3(BJ)": 52.4, "r²SCAN-D4": 45.0, "LC-ωPBE-D3(BJ)": 56.6, "ωB97M-V in C-PCM": 45.1}, {"member": "Si(NHSiH₃)(OH)₂–NHSiH₃", "ωB97M-V": 53.5, "PBE0-D3(BJ)": 57.1, "r²SCAN-D4": 50.8, "LC-ωPBE-D3(BJ)": 60.2, "ωB97M-V in C-PCM": 53.2}, {"member": "Si(NHSiH₃)₂(OH)–NHSiH₃", "ωB97M-V": 56.4, "PBE0-D3(BJ)": 58.4, "r²SCAN-D4": 53.0, "LC-ωPBE-D3(BJ)": 63.3, "ωB97M-V in C-PCM": 55.1}], "agreement": {"margin": 4.0, "all methods": {"on_each_member's_sign": {"agree": 3, "disagree": 0}, "on_each_pair's_order": {"agree": 1, "disagree": 0, "too_close_to_tell": 2}}, "PBE0-D3(BJ) against ωB97M-V": {"on_each_member's_sign": {"agree": 3, "disagree": 0}, "on_each_pair's_order": {"agree": 1, "disagree": 0, "too_close_to_tell": 2}, "mean_difference": 2.53, "mean_absolute_difference_as_percent_of_the_mean_size": 4.7, "mean_absolute_difference_in_changes_between_members_as_percent_of_their_mean_size": null}, "r²SCAN-D4 against ωB97M-V": {"on_each_member's_sign": {"agree": 3, "disagree": 0}, "on_each_pair's_order": {"agree": 1, "disagree": 0, "too_close_to_tell": 2}, "mean_difference": -3.83, "mean_absolute_difference_as_percent_of_the_mean_size": 7.2, "mean_absolute_difference_in_changes_between_members_as_percent_of_their_mean_size": null}, "LC-ωPBE-D3(BJ) against ωB97M-V": {"on_each_member's_sign": {"agree": 3, "disagree": 0}, "on_each_pair's_order": {"agree": 1, "disagree": 0, "too_close_to_tell": 2}, "mean_difference": 6.6, "mean_absolute_difference_as_percent_of_the_mean_size": 12.4, "mean_absolute_difference_in_changes_between_members_as_percent_of_their_mean_size": null}, "ωB97M-V in C-PCM against ωB97M-V": {"on_each_member's_sign": {"agree": 3, "disagree": 0}, "on_each_pair's_order": {"agree": 1, "disagree": 0, "too_close_to_tell": 2}, "mean_difference": -2.3, "mean_absolute_difference_as_percent_of_the_mean_size": 4.3, "mean_absolute_difference_in_changes_between_members_as_percent_of_their_mean_size": null}}}]}